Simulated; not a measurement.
{"formula": "Hf6GeSb2", "space_group": "P-62m", "property": "Bader charges", "method": {"name": "r²SCAN, with Bader's analysis of the density", "program": "our DFT code", "known_error": "In our tests on over 100 crystals, our DFT code's and VASP's mean charges of an element differed by 0.01 e in the median, and by about 0.3 e at most, in perchlorates, where our DFT code's match a calculation with all the electrons."}, "notes": ["A Bader charge is not an oxidation state: in a salt it's usually smaller, and in an alloy it also counts how the atoms share the space.", "Our own script averages the atoms' charges, and gives any maximum of the density on a bond between two like atoms of a non-metal or metalloid to those atoms.", "Electrons between the atoms, as in an electride, count as an atom's unless the density has a maximum there.", "The values leave out spin–orbit coupling."], "values": {"mean_charges_e": {"Hf": 0.96, "Ge": -2.05, "Sb": -1.87}, "mean_basin_volumes_Å3": {"Hf": 17.7, "Ge": 22.8, "Sb": 29.8}}, "structure": {"cell": {"a": 7.474, "c": 3.902}, "sites": [["Hf", "3f", 0.3979, 0, 0], ["Hf", "3g", 0.7558, 0, 0.5], ["Ge", "1a", 0, 0, 0], ["Sb", "2d", "1/3", "2/3", 0.5]], "relaxed_in": "r²SCAN", "starting_structure": "a guess, made by putting other elements into another crystal's structure, and relaxing or resizing it with learned potentials"}, "ground_state": {"method": "r²SCAN", "program": "our DFT code", "energy_above_hull_meV_per_atom": 0, "magnetic_order": "none"}, "run_times": {"this_property": ["Our DFT code, r²SCAN single point with Bader charges (9 atoms, 637 k-points): 46 s on 4 vCPUs (AMD EPYC)."]}}